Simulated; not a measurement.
{"series": "Single impacts of He on bare W(100), along the normal, aimed at point 8 of an evenly scattered sequence", "what_changes": "the impact's energy", "about": "These values are gathered from the members' own records, and the series may have further members that aren't given here. A pair of members is compared in the methods that have both. The methods disagree on it if two put it in opposite orders, each by more than any stated margin, and it's otherwise too close to tell if one is within that margin. Signs are counted likewise. A percentage is null where the mean size is within the margin. Agreement between methods doesn't show that they're right.", "quantities": [{"quantity": "the share of its energy that the projectile takes away, in %", "methods_and_checks": ["Each value is from one trajectory of a neutral atom into a slab at rest, by Born–Oppenheimer dynamics in VASP in the functional that is named. In r²SCAN this method passed our check against measured scattering and trapping of noble gases on Pt and W, which doesn't test damage or sputtering. The periodic cells are small, which can change what leaves and the damage. Such cells were tested against much larger ones with Ar, on a learned potential. Where either cell lost an atom off its top, both lost as many in about 70%. The counts of broken bonds differed by 28% of their mean. Bonds are judged by distance."], "members": [{"member": "8 eV", "note": "In r²SCAN: The He is reflected, and keeps 7.37 eV (92.1% of its energy). Nothing else leaves within 111 fs. No bond is left broken or new.", "r²SCAN": 92.1}, {"member": "15 eV", "note": "In r²SCAN: The He is reflected, and keeps 13.89 eV (92.6% of its energy). Nothing else leaves within 97 fs. No bond is left broken or new.", "r²SCAN": 92.6}, {"member": "25 eV", "note": "In r²SCAN: The He is reflected, and keeps 23.20 eV (92.8% of its energy). Nothing else leaves within 96 fs. No bond is left broken or new.", "r²SCAN": 92.8}]}, {"quantity": "the projectile's greatest depth beneath the host's highest atom, in Å", "methods_and_checks": ["Each value is from one trajectory of a neutral atom into a slab at rest, by Born–Oppenheimer dynamics in VASP in the functional that is named. In r²SCAN this method passed our check against measured scattering and trapping of noble gases on Pt and W, which doesn't test damage or sputtering."], "members": [{"member": "8 eV", "r²SCAN": 0.22}, {"member": "15 eV", "r²SCAN": 0.41}, {"member": "25 eV", "r²SCAN": 0.53}]}, {"quantity": "the greatest kinetic energy of any of the slab's atoms, in eV", "methods_and_checks": ["Each value is from one trajectory of a neutral atom into a slab at rest, by Born–Oppenheimer dynamics in VASP in the functional that is named. In r²SCAN this method passed our check against measured scattering and trapping of noble gases on Pt and W, which doesn't test damage or sputtering."], "members": [{"member": "8 eV", "r²SCAN": 0.38}, {"member": "15 eV", "r²SCAN": 0.95}, {"member": "25 eV", "r²SCAN": 1.73}]}, {"quantity": "the potential energy at the step with the greatest force on the projectile, in eV", "methods_and_checks": ["Single points in VASP on structures from one r²SCAN trajectory for each member, counted from the slab at rest and the projectile far away. All the methods share those structures, and what an impact leaves is partly chance, so their agreement doesn't make a jump between members a trend. No such energy has been checked against a measurement."], "members": [{"member": "8 eV", "r²SCAN": 7.35, "r²SCAN+rVV10": 7.29, "PBEsol": 6.92, "RPBE": 7.71}, {"member": "15 eV", "r²SCAN": 13.96, "r²SCAN+rVV10": 13.91, "PBEsol": 13.45, "RPBE": 14.36}, {"member": "25 eV", "r²SCAN": 23.4, "r²SCAN+rVV10": 23.36, "PBEsol": 22.85, "RPBE": 23.84}], "agreement": {"margin": 0.2, "all methods": {"on_each_member's_sign": {"agree": 3, "disagree": 0}, "on_each_pair's_order": {"agree": 3, "disagree": 0}}, "r²SCAN+rVV10 against r²SCAN": {"on_each_member's_sign": {"agree": 3, "disagree": 0}, "on_each_pair's_order": {"agree": 3, "disagree": 0}, "mean_difference": -0.05, "mean_absolute_difference_as_percent_of_the_mean_size": 0.3, "mean_absolute_difference_in_changes_between_members_as_percent_of_their_mean_size": 0.1}, "PBEsol against r²SCAN": {"on_each_member's_sign": {"agree": 3, "disagree": 0}, "on_each_pair's_order": {"agree": 3, "disagree": 0}, "mean_difference": -0.497, "mean_absolute_difference_as_percent_of_the_mean_size": 3.3, "mean_absolute_difference_in_changes_between_members_as_percent_of_their_mean_size": 0.7}, "RPBE against r²SCAN": {"on_each_member's_sign": {"agree": 3, "disagree": 0}, "on_each_pair's_order": {"agree": 3, "disagree": 0}, "mean_difference": 0.4, "mean_absolute_difference_as_percent_of_the_mean_size": 2.7, "mean_absolute_difference_in_changes_between_members_as_percent_of_their_mean_size": 0.5}}}]}